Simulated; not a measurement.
{"material": "amorphous Ge₃₀Si₁₀Sb₉Se₅₁", "family": "chalcogenide glasses", "design": {"Ge": 30, "As": 0, "Sb": 9, "Si": 10, "Ga": 0, "chalcogens": {"Se": 100}}, "nominal_atomic_percent": {"Ge": 30, "Si": 10, "Sb": 9, "Se": 51.0}, "method": "One small cell of this glass, which a learned potential quenched from the melt. r²SCAN-D3 in the DFT code relaxed the atoms without spin, in a cell whose volume the potential had set, and HSE06 was run on the result. A gap lies between a cell's highest filled and lowest empty levels at Γ. The gap without tail states leaves about four orbitals per hundred atoms out of each band. The formation energy is from the elements' crystals, with no correction. The quench is many orders of magnitude faster than any real melt's, and the glass has no hydrogen or pores, so a deposited film may be denser or lighter. This composition may crystallise or unmix when it is really melted. In tests r²SCAN-D3 lowered the potential's resting cells by 20 to 75 meV/atom, so the potential's structures are approximate.", "check_against_measurements": "None of these values has been checked against measurements.", "atoms_in_the_cell": {"Ge": 24, "Sb": 8, "Se": 41, "Si": 8}, "shows_crystalline_order": false, "formation_energy_ev_per_atom": -0.183, "r2scan_gap_ev": 0.553, "r2scan_gap_without_tail_states_ev": 1.637, "hse06_gap_ev": 0.86, "hse06_gap_without_tail_states_ev": 2.017, "relaxation": {"converged": true, "steps": 12, "energy_change_ev": -1.808, "largest_force_left_ev_per_angstrom": 0.055}, "structure_from_the_learned_potential": {"cubic_cell_side_angstrom": 13.268, "positions_angstrom": {"Ge": [[6.344, 5.021, 1.779], [3.807, 7.262, 3.588], [12.356, 9.37, 10.134], [4.922, 9.725, 8.065], [8.31, 2.204, 12.639], [9.936, 9.236, 12.717], [4.033, 11.407, 6.372], [10.789, 6.122, 5.017], [12.741, 1.976, 6.66], [12.903, 9.66, 2.856], [7.798, 1.268, 3.397], [2.979, 10.913, 1.598], [11.769, 3.615, 8.347], [2.287, 9.605, 12.794], [12.391, 11.012, 12.892], [8.162, 3.057, 1.68], [2.687, 0.469, 3.901], [10.512, 3.987, 1.886], [6.632, 7.985, 11.87], [10.029, 2.392, 9.585], [5.571, 10.646, 4.57], [6.556, 2.725, 10.87], [8.499, 10.839, 9.711], [7.406, 9.306, 8.083]], "Sb": [[0.102, 5.548, 9.287], [2.852, 5.937, 0.179], [3.186, 5.856, 6.979], [1.688, 13.248, 1.437], [8.722, 9.049, 5.696], [5.201, 0.759, 2.62], [5.588, 11.301, 1.964], [1.484, 12.007, 5.675]], "Se": [[10.839, 11.624, 9.56], [7.779, 2.953, 8.827], [0.262, 4.795, 11.819], [5.645, 8.299, 5.076], [10.843, 7.895, 8.806], [12.643, 12.099, 1.995], [0.056, 8.793, 0.448], [3.46, 3.412, 0.721], [10.033, 3.8, 11.686], [7.59, 7.235, 9.439], [4.478, 11.012, 10.055], [4.878, 4.727, 3.862], [7.747, 11.405, 5.256], [13.057, 6.731, 5.969], [2.076, 4.073, 8.471], [2.135, 9.759, 3.522], [5.541, 4.816, 7.363], [7.76, 10.328, 12.011], [4.799, 0.276, 7.119], [0.871, 0.301, 7.717], [11.397, 6.273, 1.724], [9.462, 9.449, 1.887], [0.671, 9.541, 8.242], [4.616, 1.303, 10.691], [5.436, 4.916, 11.199], [4.875, 7.348, 1.282], [1.853, 2.69, 4.314], [11.267, 3.662, 4.23], [12.805, 1.121, 11.105], [7.651, 13.004, 9.251], [3.811, 7.562, 9.033], [9.489, 0.094, 12.691], [1.238, 11.523, 11.708], [7.494, 2.864, 5.223], [11.209, 10.078, 5.817], [9.936, 4.85, 7.168], [7.996, 6.232, 3.223], [8.739, 6.854, 12.74], [10.406, 1.007, 6.637], [1.497, 5.806, 2.43], [12.303, 2.556, 1.157]], "Si": [[10.647, 0.363, 10.756], [12.254, 8.534, 7.127], [12.169, 3.018, 12.225], [9.666, 2.981, 5.787], [2.935, 4.049, 2.841], [5.368, 12.959, 9.263], [5.593, 6.074, 9.229], [9.327, 7.203, 1.69]]}}, "structure_relaxed_by_dft": {"cubic_cell_side_angstrom": 13.268, "positions_angstrom": {"Ge": [[6.324, 5.178, 1.77], [3.537, 7.366, 3.682], [12.62, 9.362, 10.157], [5.042, 9.774, 8.058], [8.299, 2.541, 12.739], [10.356, 9.07, 12.611], [4.05, 11.54, 6.44], [10.85, 6.142, 5.012], [12.824, 1.858, 6.428], [13.185, 9.452, 2.902], [7.877, 0.987, 3.496], [3.124, 10.846, 1.373], [11.883, 3.493, 8.225], [2.422, 9.458, 12.62], [12.475, 10.702, 13.098], [7.906, 3.061, 1.938], [2.805, 0.41, 3.853], [10.305, 3.856, 2.018], [6.621, 8.209, 11.941], [9.92, 2.358, 9.36], [5.555, 10.694, 4.625], [6.584, 2.882, 10.9], [8.492, 10.825, 9.689], [7.534, 9.173, 8.094]], "Sb": [[0.099, 5.527, 9.257], [2.689, 6.031, 0.248], [3.203, 6.058, 6.917], [1.841, 13.162, 1.385], [8.71, 9.019, 5.63], [5.219, 0.76, 2.643], [5.689, 11.274, 2.047], [1.477, 12.086, 5.765]], "Se": [[10.796, 11.622, 9.57], [7.632, 2.973, 8.77], [0.286, 4.601, 11.744], [5.45, 8.409, 5.299], [10.851, 7.876, 8.818], [12.84, 11.908, 2.012], [0.317, 8.554, 0.513], [3.543, 3.513, 0.645], [9.999, 3.866, 11.462], [7.602, 7.228, 9.605], [4.78, 10.962, 10.24], [4.842, 4.69, 3.866], [7.775, 11.399, 5.299], [13.096, 6.792, 5.977], [2.197, 4.203, 8.349], [2.32, 9.834, 3.442], [5.614, 5.104, 7.238], [8.164, 10.293, 12.025], [4.581, 0.365, 7.465], [0.887, 0.334, 7.788], [11.12, 6.059, 1.566], [9.713, 9.389, 1.746], [0.691, 9.633, 8.136], [4.851, 1.223, 11.032], [5.254, 4.971, 11.161], [4.482, 7.592, 1.338], [1.85, 2.614, 4.195], [11.357, 3.728, 4.25], [12.611, 1.081, 11.052], [7.722, 12.94, 9.005], [3.865, 7.74, 9.074], [9.148, 0.274, 12.559], [0.998, 11.339, 11.596], [7.576, 2.942, 5.076], [11.081, 10.171, 5.955], [10.027, 4.843, 7.139], [7.782, 6.545, 3.315], [8.287, 6.619, 12.878], [10.373, 1.038, 6.661], [1.372, 5.647, 2.471], [12.061, 2.458, 1.1]], "Si": [[10.43, 0.387, 10.679], [12.193, 8.564, 7.142], [12.037, 2.983, 12.184], [9.692, 2.989, 5.754], [2.965, 3.989, 2.79], [5.483, 12.967, 9.443], [5.61, 6.146, 9.236], [9.123, 7.2, 1.66]]}}, "run_times": ["a learned potential's quench at 0.5 K/ps in LAMMPS, 4 melts to a run, 4 runs (400 atoms): 6,892 to 6,969 s each on 4 vCPUs (AMD EPYC).", "a learned potential's quench of 6 small cells in LAMMPS (81 atoms): 243 s on 4 vCPUs (AMD EPYC).", "r²SCAN-D3 relaxation, 6 runs (78 to 81 atoms): 151 to 365 s each on 16 vCPUs (AMD EPYC, Intel Xeon).", "r²SCAN-D3 single point, 6 runs (78 to 81 atoms): 13 to 43 s each on 16 vCPUs (AMD EPYC, Intel Xeon).", "HSE06 single point, 6 runs (78 to 81 atoms): 38 to 47 s each on 16 vCPUs (AMD EPYC, Intel Xeon)."]}